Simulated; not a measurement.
{"property": "nucleation of a metal on a surface: a small cluster, flat against heaped", "metal": "Pt", "atoms": 6, "substrate": "bare ZrN(100)", "series": ["Pt clusters on bare ZrN(100), by the number of atoms", "Clusters of 6 atoms on bare ZrN(100), by the metal", "Clusters of 6 Pt atoms, by the substrate"], "slab": "The slab was cut from the bulk crystal, with 4 atomic layers. The lowest 2 are held at the bulk's places. Its cell has 104 atoms. ", "method": "Plane-wave PAW DFT, with a dipole correction, a 3×3 k-mesh and 0.15 eV of Gaussian smearing, from which the energies are extrapolated to none. r²SCAN+rVV10 (cutoff 570 eV) chose the structures. RPBE (510 eV) and PBEsol (510 eV) relaxed those again wherever they give a value, with no wider search. All are on r²SCAN+rVV10's lattice. In the DFT code each final energy had a search for lower electronic states with collinear spins, which doesn't try every magnetic order. There is no spin–orbit, zero-point or thermal term, and no vibrations were calculated. The free atom is in each method's lowest state, which needn't be the real atom's.", "search": "The learned potentials PET-MAD-S v1.6.0 and PET-OMat-S v1.0.0 (with D3) and a third one relaxed 490 random, grown and altered starts, and any that split or came within 4.3 Å of its periodic image was dropped. r²SCAN+rVV10 at 450 eV on a 2×2 k-mesh shifted off Γ began to relax 22 of their low structures, and went on with 6, of which 4 had the full settings. A potential also chose some of the relaxations' steps, but every structure here ends on DFT's own forces (at most 0.06 eV/Å, or 0.08 in the other relaxed methods).", "definitions": "A cluster is heaped if an atom sits on top of others, or stands over 1.2 Å above one and clearly further from the slab, so an upright one counts. Any other is called flat, and can be tilted, puckered or even three-dimensional. Either may be a saddle. One under which a bond of the slab has parted counts apart, as reacted. Reactions, alloying and defects weren't searched for. But for their difference, the energies are of the lower of flat and heaped, and a positive binding is a gain.", "known_errors": "This method missed our own marks against measurements. In r²SCAN+rVV10, dimers' binding on metals had a median error of 47% (0.09 eV; always guessing the measured median gives 34%), too strong in 6 of 14, with the right sign in 10 of 11 changes over 0.1 eV. Lone atoms' binding, nearly all on metals, had a median error of 26% (0.53 eV; always guessing the measured median gives 15%), too strong in 21 of 26, with the right sign in 48 of 62 changes over 0.1 eV. Whether the flat cluster of six is the lower gave the observed wetting in 50 of 59 pairs, and wrongly said 'wets' in 9 and 'does not wet' in 0, while guessing that metals alone are wetted gets 50. No nitride, silica or passivated face was among these. A search of twice the effort from another seed, on 25 random pairs of this sort, ended over 0.1 eV lower for 8 of 129 structures and as much higher for 1 (by at most 1.2 eV, or 11% of that one's binding against free atoms). It found 6 forms that the first hadn't, and missed 3. With a denser mesh (and a metal one layer thicker) or a wider sheet, the binding per atom of 12 clusters of four against free atoms moved by at most 0.09 eV (2%). Heaped less flat moved by at most 0.11 eV (10% of its mean size), but for one case whose new search missed the lowest heap, by 2.0 eV.", "doubts": ["Some of these results are doubtful; see the notes after them."], "energies_eV": {"heaped less flat, for the whole cluster (positive if flat is lower)": {"r²SCAN+rVV10": 0.9, "RPBE": 0.74, "PBEsol": 0.16}, "binding per atom, against lone adatoms": {"r²SCAN+rVV10": 0.5, "RPBE": 0.33, "PBEsol": 0.6}, "binding of the last atom, against a lone adatom": {"r²SCAN+rVV10": 0.89, "RPBE": 0.63, "PBEsol": 0.53}, "energy per atom over the bulk metal": {"r²SCAN+rVV10": 0.3, "RPBE": 0.12, "PBEsol": 0.62}, "binding per atom, against free atoms": {"r²SCAN+rVV10": 5.81, "RPBE": 4.71, "PBEsol": 5.79}, "binding against two clusters, of 4 and 2 atoms": {"r²SCAN+rVV10": 1.19, "RPBE": 0.86, "PBEsol": 1.01}, "binding against two clusters, of 3 and 3 atoms": {"r²SCAN+rVV10": 1.13, "RPBE": 0.71, "PBEsol": 0.65}}, "agreement_on_the_sign": {"heaped less flat, for the whole cluster (positive if flat is lower)": "all 3 methods agree", "binding per atom, against lone adatoms": "all 3 methods agree"}, "structures_in_r²SCAN+rVV10": {"surface_cell_ang": [[11.67, 0.0], [0.0, 11.67]], "flat": {"shape": "planar", "raised_atoms": 0, "distances_between_neighbours_ang": [2.59, 2.59, 2.64, 2.64, 2.65, 2.65, 2.79, 2.8], "each_atom's_nearest_in_the_slab_ang": ["Zr 2.57, Zr 2.80", "Zr 2.58, Zr 2.78", "Zr 2.58, Zr 2.78", "Zr 2.57, Zr 2.80", "Zr 2.54", "Zr 2.54"], "heights_over_the_clean_slab's_highest_atom_but_H_ang": [2.39, 2.4, 2.4, 2.39, 2.47, 2.47], "largest_move_of_a_slab_atom_but_H_ang": 0.5, "bader_charge_e": -3.83, "atoms'_Hirshfeld_moments_muB": [0.0, 0.0, 0.0, 0.0, 0.0, 0.0], "moment_of_the_cell_muB": 0.0, "work_function_eV": 4.27, "binding_within_the_cluster_lifted_off_and_frozen_eV": 16.62, "binding_of_that_frozen_cluster_to_the_slab_eV": 18.24, "distance_to_its_periodic_image_ang": 4.8, "atoms_from_its_middle_ang": ["Pt 1.09 1.59 -0.03", "Pt -1.47 1.18 -0.02", "Pt 1.47 -1.18 -0.02", "Pt -1.09 -1.59 -0.03", "Pt -3.50 -0.53 0.05", "Pt 3.50 0.53 0.05"], "nearest_slab_atoms_ang": ["Zr -4.47 -0.89 -2.27", "Zr 4.47 0.89 -2.27", "Zr 1.78 2.65 -2.26", "Zr -1.78 -2.65 -2.26", "Zr -2.67 1.75 -2.23", "Zr 2.67 -1.75 -2.23", "Zr 0.00 0.00 -2.06", "N -2.21 -0.44 -2.69", "N 2.21 0.44 -2.69", "N -0.46 2.29 -2.65", "N 0.46 -2.29 -2.65"]}, "heaped": {"shape": "three-dimensional", "raised_atoms": 1, "distances_between_neighbours_ang": [2.49, 2.53, 2.55, 2.58, 2.62, 2.81, 2.88], "each_atom's_nearest_in_the_slab_ang": ["N 2.02", "Zr 2.73, N 2.87", "Zr 2.63, Zr 2.69, N 2.84", "Zr 3.76", "Zr 2.65, Zr 2.70, N 2.88", "N 2.04"], "heights_over_the_clean_slab's_highest_atom_but_H_ang": [1.77, 2.46, 2.24, 3.72, 2.23, 1.78], "largest_move_of_a_slab_atom_but_H_ang": 0.31, "bader_charge_e": -3.36, "atoms'_Hirshfeld_moments_muB": [0.0, 0.0, 0.0, 0.0, 0.0, 0.0], "moment_of_the_cell_muB": 0.0, "work_function_eV": 4.1, "binding_within_the_cluster_lifted_off_and_frozen_eV": 15.21, "binding_of_that_frozen_cluster_to_the_slab_eV": 18.75, "distance_to_its_periodic_image_ang": 6.7, "atoms_from_its_middle_ang": ["Pt 0.87 2.64 -0.60", "Pt -0.16 0.11 0.09", "Pt -2.12 -1.50 -0.13", "Pt 1.75 1.30 1.36", "Pt -3.63 -3.64 -0.14", "Pt 3.29 1.09 -0.58"], "nearest_slab_atoms_ang": ["N 0.72 2.89 -2.60", "N 3.51 1.01 -2.61", "Zr -0.62 -2.06 -2.21", "Zr -5.04 -3.03 -2.29", "Zr -3.23 -0.35 -2.29", "Zr -2.42 -4.75 -2.29", "Zr 1.16 0.49 -2.27", "N -2.81 -2.55 -2.68", "N -1.05 0.18 -2.64", "Zr 3.04 3.33 -2.38", "Zr -1.50 2.35 -2.38", "Zr 3.93 -1.24 -2.42", "N -4.66 -5.32 -2.50", "Zr 5.73 1.48 -2.42", "Zr 0.30 5.10 -2.41"]}}, "lone_adatom": {"binding_against_the_free_atom_eV": {"r²SCAN+rVV10": 5.31, "RPBE": 4.38, "PBEsol": 5.2}, "in_r²SCAN+rVV10": {"each_atom's_nearest_in_the_slab_ang": ["Zr 2.62, Zr 2.63, N 2.94, N 2.94"], "heights_over_the_clean_slab's_highest_atom_but_H_ang": [2.18], "largest_move_of_a_slab_atom_but_H_ang": 0.23, "bader_charge_e": -1.06, "atoms'_Hirshfeld_moments_muB": [0.0], "moment_of_the_cell_muB": 0.0, "work_function_eV": 2.98}}, "free_atom's_unpaired_electrons": {"r²SCAN+rVV10": 2.0, "RPBE": 2.0, "PBEsol": 2.0}, "bulk_metal_cohesive_energy_eV": {"r²SCAN+rVV10": 6.11, "RPBE": 4.83, "PBEsol": 6.41}, "clean_slab_in_r²SCAN+rVV10": {"work_function_eV": 2.29}, "other_runs": "Those of the lone adatom, the clean slab and the other references are in this pair's record of two atoms, and each smaller cluster's in its own.", "notes_on_the_results": {"doubts": ["With 5 and 6 Pt a learned potential gave a lower structure that came too near its periodic image, such as an endless chain, so a larger cell may hold a lower and longer shape.", "The program questioned the state or energy of the heaped cluster in r²SCAN+rVV10 (density_in_vacuum), the heaped cluster in RPBE (density_in_vacuum) and the free atom in PBEsol (fractionally_occupied_shell)."]}, "run_times": ["relaxations with a learned potential, and not DFT, 5 runs (110 atoms): 1 to 15 s each on one shared H100.", "search for a cluster's structures on the learned potential PET-MAD-S v1.6.0 (110 atoms): 653 s on 8 vCPUs (AMD EPYC).", "search for a cluster's structures on the learned potential PET-OMat-S v1.0.0 (110 atoms): 459 s on 8 vCPUs (AMD EPYC).", "r²SCAN+rVV10 points of a first look at a cluster, in the DFT code, 7 runs (110 atoms): 106 to 401 s each on 8 vCPUs (AMD EPYC, AMD EPYC 9755, Intel Xeon).", "r²SCAN+rVV10 points of a first look at a cluster (first steps chosen on PET-MAD-S v1.6.0, corrected to them), in the DFT code, 8 runs (110 atoms): 122 to 653 s each on 8 vCPUs (AMD EPYC, AMD EPYC 9755, Intel Xeon).", "r²SCAN+rVV10 points of a first look at a cluster (first steps chosen on PET-OMat-S v1.0.0, corrected to them), in the DFT code, 7 runs (110 atoms): 176 to 617 s each on 8 vCPUs (AMD EPYC, AMD EPYC 9755, Intel Xeon).", "r²SCAN+rVV10 points that relax a cluster (first steps chosen on PET-OMat-S v1.0.0, corrected to them), in the DFT code, 2 runs (110 atoms): 151 to 182 s each on 8 vCPUs (AMD EPYC).", "r²SCAN+rVV10 points that relax a cluster (first steps chosen on PET-MAD-S v1.6.0, corrected to them), in the DFT code (110 atoms): 297 s on 8 vCPUs (AMD EPYC 9755).", "r²SCAN+rVV10 points that relax a cluster, with the search for lower states (first steps chosen on PET-OMat-S v1.0.0, corrected to them), in the DFT code, 2 runs (110 atoms): 2,042 to 2,237 s each on 32 vCPUs (AMD EPYC 9755).", "r²SCAN+rVV10 points that relax a cluster, with the search for lower states (first steps chosen on PET-MAD-S v1.6.0, corrected to them), in the DFT code, 2 runs (110 atoms): 1,646 to 2,333 s each on 32 vCPUs (AMD EPYC 9755).", "RPBE points that relax a cluster, with the search for lower states (first steps chosen on PET-OMat-S v1.0.0, corrected to them), in the DFT code (110 atoms): 1,458 s on 32 vCPUs (Intel Xeon).", "PBEsol points that relax a cluster, with the search for lower states (first steps chosen on PET-OMat-S v1.0.0, corrected to them), in the DFT code (110 atoms): 578 s on 32 vCPUs (AMD EPYC 9755).", "r²SCAN+rVV10 single points of a cluster lifted off its slab, with the search for lower states, in the DFT code, 2 runs (6 atoms): 1,204 to 1,802 s each on 8 vCPUs (Intel Xeon).", "RPBE points that relax a cluster, with the search for lower states (first steps chosen on PET-MAD-S v1.6.0, corrected to them), in the DFT code (110 atoms): 575 s on 32 vCPUs (AMD EPYC 9755).", "PBEsol points that relax a cluster, with the search for lower states (first steps chosen on PET-MAD-S v1.6.0, corrected to them), in the DFT code (110 atoms): 1,079 s on 32 vCPUs (Intel Xeon)."]}